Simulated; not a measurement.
{"series": "Local modes of C_O–Y_Zr(-1) across hosts", "what_changes": "the host", "about": "These values are gathered from the members' own records, and the series may have further members that aren't given here. A pair of members is compared in the methods that have both. The methods disagree on it if two put it in opposite orders, each by more than any stated margin, and it's otherwise too close to tell if one is within that margin. Signs are counted likewise. A percentage is null where the mean size is within the margin. Agreement between methods doesn't show that they're right.", "quantities": [{"quantity": "the harmonic wavenumber of the highest local vibrational mode of the defect's light atoms and their neighbours, in cm⁻¹", "methods_and_checks": ["Plane-wave PAW DFT in VASP, by finite displacements, in cells of 64 to 224 sites. Each method relaxes the defect itself, on one fixed lattice. A mode counts as local only outside the host's phonon bands, so a defect with none may still vibrate faster than one whose mode lies in a gap between them. Another method's value is for the mode that is highest in r²SCAN, though it may not be that method's own highest. It's r²SCAN's value times their ratio, which may be from a smaller cell or fewer k-points. A small v is a vacancy. For modes of heavier atoms, r²SCAN passed a check against 45 measured lines in semiconductors, with none in an oxide. It found no mode for one. Its harmonic values of the rest were 2.0% off on average and 9% at worst, and its changes between defects in one host were 8% off, with the right sign in 269 of the 270 that were over 3%. HSE06 was about 2% off, and PBEsol and RPBE 3 to 4% too low."], "members": [{"member": "Hf₀.₅Zr₀.₅O₂ in hafnia's polar orthorhombic form, with Hf and Zr in alternate (001) planes", "note": "In r²SCAN it lies 8% above the host's phonon bands. The light atom with the largest share is C (84%), which is nearest to O at 1.59 Å and Hf at 2.11 Å.", "r²SCAN": 850.0, "HSE06": 854.0, "PBEsol": 828.0, "RPBE": 837.0}, {"member": "monoclinic ZrO₂", "note": "In r²SCAN it lies 3% above the host's phonon bands, but so near them that the longest longitudinal optical waves, which the cell lacks, may reach it. The light atom with the largest share is C (74%), which is nearest to O at 1.56 Å and Zr at 2.09 Å.", "r²SCAN": 834.0, "HSE06": 838.0, "PBEsol": 803.0, "RPBE": 821.0}], "agreement": {"margin": 10.0, "all methods": {"on_each_member's_sign": {"agree": 2, "disagree": 0}, "on_each_pair's_order": {"agree": 1, "disagree": 0}}, "HSE06 against r²SCAN": {"on_each_member's_sign": {"agree": 2, "disagree": 0}, "on_each_pair's_order": {"agree": 1, "disagree": 0}, "mean_difference": 4.0, "mean_absolute_difference_as_percent_of_the_mean_size": 0.5, "mean_absolute_difference_in_changes_between_members_as_percent_of_their_mean_size": 0.0}, "PBEsol against r²SCAN": {"on_each_member's_sign": {"agree": 2, "disagree": 0}, "on_each_pair's_order": {"agree": 1, "disagree": 0}, "mean_difference": -26.5, "mean_absolute_difference_as_percent_of_the_mean_size": 3.1, "mean_absolute_difference_in_changes_between_members_as_percent_of_their_mean_size": 56.2}, "RPBE against r²SCAN": {"on_each_member's_sign": {"agree": 2, "disagree": 0}, "on_each_pair's_order": {"agree": 1, "disagree": 0}, "mean_difference": -13.0, "mean_absolute_difference_as_percent_of_the_mean_size": 1.5, "mean_absolute_difference_in_changes_between_members_as_percent_of_their_mean_size": 0.0}}}]}